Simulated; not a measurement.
{"formula": "RbRa2IO6", "space_group": "R-3", "property": "effective masses", "method": {"name": "r²SCAN without spin–orbit coupling or phonons, as the bare bands' conductivity masses, averaged over each edge's carriers at 300 K", "program": "The DFT code and BoltzTraP2 26.3.1"}, "notes": ["A carrier's mass is the harmonic mean over directions.", "The distance to the next band is the least at one k-point, among the states within 0.1 eV of the edge.", "Coordinates of k are in the reciprocal axes of the conventional cell.", "The remaining notes are on the crystal's structure and ground state.", "Nearly all the compounds of Ra from which the hull is built are copies of like elements' compounds, so a missing competing phase is likelier than usual.", "The gap in r²SCAN is typically 20 to 30% too narrow, by our tests."], "caution": "Some of these results are doubtful; see the notes after them.", "structure": {"cell": {"a": 6.414, "c": 14.976}, "sites": [["Rb", "3a", 0, 0, 0], ["Ra", "6c", 0, 0, 0.2529], ["I", "3b", 0, 0, 0.5], ["O", "18f", 0.0695, 0.2675, 0.573]], "relaxed_in": "r²SCAN", "starting_structure": "a guess, made by putting other elements into another crystal's structure, with its cell estimated from like compounds, by learned potentials and a fit to DFT's volumes"}, "values": {"electron_mass_mₑ": 0.47, "electron_masses_by_direction_mₑ": {"in the ab plane": 0.47, "along c": 0.49}, "electron_density_of_states_mass_mₑ": 0.46, "effective_density_of_conduction_states_at_300_K_per_cm3": 7.8e+18, "conduction_bottom_at": "Γ", "distance_to_the_next_conduction_band_eV": 2.46, "hole_mass_mₑ": 3.7, "hole_masses_by_direction_mₑ": {"in the ab plane": 3.8, "along c": 3.7}, "hole_density_of_states_mass_mₑ": 7.5, "effective_density_of_valence_states_at_300_K_per_cm3": 5.1e+20, "valence_top_at": "zone-boundary point k = (0.5, 0, 0.5)", "distance_to_the_next_valence_band_eV": 0.09}, "ground_state": {"method": "r²SCAN", "program": "dft", "energy_above_hull_meV_per_atom": 0, "magnetic_order": "none"}, "notes_on_the_results": {"on_the_method": {"known_error": "We have no test on bands as narrow as its holes', whose masses depend strongly on the functional, and whose real carriers often hop as small polarons, while in our tests the electrons' masses of 12 semiconductors were 8% off HSE06's."}}, "run_times": {"this_property": ["r²SCAN single point with band energies (10 atoms, 4×4×4 k-mesh, bands at 60 k-points): 17 s on 4 vCPUs (Intel Xeon).", "r²SCAN single point with band energies, 4 runs (10 atoms, 4×4×4 k-mesh): from 10 s (bands at 295 k-points) to 34 s (bands at 320 k-points) on 16 vCPUs, summing to 81 s.", "BoltzTraP2, band interpolation and Boltzmann transport (10 atoms, 4 bands, 573 irreducible k-points): 9 s on 4 vCPUs (Intel Xeon).", "Together these used 23 vCPU-minutes."]}}